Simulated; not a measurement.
{"formula": "CaTa2O(P4O13)(P2O7)", "space_group": "C2/m", "property": "effective masses", "method": {"name": "r²SCAN without spin–orbit coupling or phonons, as the bare bands' conductivity masses, averaged over each edge's carriers at 300 K", "program": "The DFT code and BoltzTraP2 26.3.1", "known_error": "We have no test on bands as narrow as its holes', whose masses depend strongly on the functional, and whose real carriers often hop as small polarons, while in our tests the electrons' masses of 12 semiconductors were 8% off HSE06's."}, "notes": ["A carrier's mass is the harmonic mean over directions.", "The distance to the next band is the least at one k-point, among the states within 0.1 eV of the edge.", "Spin–orbit coupling on its heavy atoms can change the masses markedly.", "Values are capped at 50 mₑ. A heavier mass is only rough, and the interpolation's noise can make it far too light.", "Coordinates of k are in the reciprocal axes of the conventional cell.", "The remaining notes are on the crystal's structure and ground state.", "In a wide-gap oxide of Ti, V, Nb, Ta, Mo or W, the gap in r²SCAN is typically 0 to 15% below the measured edge of absorption, by our tests."], "values": {"electron_mass_mₑ": 1.6, "electron_masses_by_direction_mₑ": {"along b": 0.53, "along a": 45, "normal to the ab plane": "over 50"}, "electron_density_of_states_mass_mₑ": 4.7, "effective_density_of_conduction_states_at_300_K_per_cm3": 2.5e+20, "conduction_bottom_at": "zone-boundary point k = (0, 0, 0.5)", "distance_to_the_next_conduction_band_eV": 0.38, "hole_mass_mₑ": 4.7, "hole_masses_by_direction_mₑ": {"along b": 1.7, "at 15° from the normal to the bc plane": 49, "at 15° from c": "over 50"}, "hole_density_of_states_mass_mₑ": 8.5, "effective_density_of_valence_states_at_300_K_per_cm3": 6.2e+20, "valence_top_at": "zone-boundary point k = (0, 0, 0.5)", "distance_to_the_next_valence_band_eV": 0.0}, "structure": {"cell": {"a": 13.312, "b": 10.642, "c": 12.413, "beta": 96.08}, "sites": [["Ca", "4i", 0.2248, 0, 0.6334], ["Ta", "4g", 0, 0.2444, 0], ["Ta", "4i", 0.2867, 0, 0.3209], ["P", "4i", 0.1403, 0, 0.9088], ["P", "4i", 0.3434, 0, 0.043], ["P", "8j", 0.0597, 0.2644, 0.6027], ["P", "8j", 0.1108, 0.2399, 0.267], ["O", "4h", 0, 0.3321, 0.5], ["O", "4i", 0.1265, 0, 0.7896], ["O", "4i", 0.2595, 0, 0.9428], ["O", "4i", 0.2779, 0, 0.4601], ["O", "4i", 0.2974, 0, 0.1463], ["O", "8j", 0.0245, 0.1956, 0.3385], ["O", "8j", 0.0573, 0.2386, 0.1497], ["O", "8j", 0.0943, 0.3815, 0.9722], ["O", "8j", 0.0988, 0.1161, 0.9647], ["O", "8j", 0.1014, 0.3701, 0.6764], ["O", "8j", 0.1306, 0.1702, 0.5689], ["O", "8j", 0.1518, 0.364, 0.2991], ["O", "8j", 0.185, 0.1312, 0.2774]], "relaxed_in": "r²SCAN", "starting_structure": "a guess, made by putting other elements into another crystal's structure, and relaxing or resizing it with learned potentials"}, "ground_state": {"method": "r²SCAN", "program": "dft", "energy_above_hull_meV_per_atom": 0, "magnetic_order": "none"}, "notes_on_the_results": {"notes": ["Electrons, whose edge lies at the zone-boundary point k = (0, 0, 0.5): 0.53 mₑ along b, 45.0 along a and 17000 normal to the ab plane, with a harmonic mean of 1.59. Their density-of-states mass, with all bands and valleys, is 4.66 mₑ. At the edge's own wavevector, the next band lies 0.47 eV higher. Among the states within 0.1 eV of the edge, that vertical distance falls to about 0.38 eV.", "Holes, whose edge lies at the zone-boundary point k = (0, 0, 0.5): 1.67 mₑ along b, 48.6 at 15° from the normal to the bc plane and 74 at 15° from c, with a harmonic mean of 4.74. Their density-of-states mass, with all bands and valleys, is 8.53 mₑ. At the edge's own wavevector, the next band lies 0.02 eV lower. Among the states within 0.1 eV of the edge, that vertical distance falls to zero."]}, "run_times": {"this_property": ["r²SCAN single point with band energies, 6 runs (60 atoms, 16 k-points): from 14 s (bands at 1 k-point) to 3.5 min (bands at 320 k-points) on 16 vCPUs (AMD EPYC), summing to 11 min.", "BoltzTraP2, band interpolation and Boltzmann transport (60 atoms, 13 bands, 418 irreducible k-points): 5 s on 4 vCPUs (AMD EPYC).", "Together these used 3.0 vCPU-hours."]}}